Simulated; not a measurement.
{"series": "The 180° wall on (11-20), the armchair inversion boundary, in bulk InN that is strained across its polar axis", "what_changes": "the biaxial strain", "about": "These values are gathered from the members' own records, and the series may have further members that aren't given here. A pair of members is compared in the methods that have both. The methods disagree on it if two put it in opposite orders, each by more than any stated margin, and it's otherwise too close to tell if one is within that margin. Signs are counted likewise. A percentage is null where the mean size is within the margin. Agreement between methods doesn't show that they're right.", "quantities": [{"quantity": "the wall's energy, in mJ/m²", "methods_and_checks": ["Plane-wave PAW DFT at 0 K in the DFT code. r²SCAN+rVV10, r²SCAN and PBEsol each have their own structures, and the LDA and HSE06 are single points on the first's, scaled to their own lattices. No directly measured wall energy was found to check these against."], "members": [{"member": "−4%", "note": "In r²SCAN+rVV10 the filled and empty levels of one structure lie only 0.00 eV apart, so its charges may not be where they are named. In LDA the filled and empty levels of one structure lie only 0.00 eV apart, so its charges may not be where they are named. In r²SCAN the filled and empty levels of one structure lie only 0.00 eV apart, so its charges may not be where they are named. In PBEsol the filled and empty levels of one structure lie only 0.00 eV apart, so its charges may not be where they are named.", "r²SCAN+rVV10": 330.9, "r²SCAN": 301.9, "PBEsol": 298.0, "LDA": 328.0, "HSE06": 292.1}, {"member": "−2%", "note": "In r²SCAN+rVV10 the filled and empty levels of one structure lie only 0.02 eV apart, so its charges may not be where they are named. In LDA the filled and empty levels of one structure lie only 0.00 eV apart, so its charges may not be where they are named. In r²SCAN the filled and empty levels of one structure lie only 0.04 eV apart, so its charges may not be where they are named. In PBEsol the filled and empty levels of one structure lie only 0.00 eV apart, so its charges may not be where they are named.", "r²SCAN+rVV10": 295.8, "r²SCAN": 271.2, "PBEsol": 269.3, "LDA": 295.8, "HSE06": 263.4}, {"member": "0%", "note": "In r²SCAN+rVV10 the filled and empty levels of one structure lie only 0.07 eV apart, so its charges may not be where they are named. In LDA the filled and empty levels of one structure lie only 0.00 eV apart, so its charges may not be where they are named. In r²SCAN the filled and empty levels of one structure lie only 0.08 eV apart, so its charges may not be where they are named. In PBEsol the filled and empty levels of one structure lie only 0.00 eV apart, so its charges may not be where they are named.", "r²SCAN+rVV10": 262.3, "r²SCAN": 241.3, "PBEsol": 239.0, "LDA": 262.1, "HSE06": 233.9}, {"member": "+2%", "note": "In r²SCAN+rVV10 the filled and empty levels of one structure lie only 0.01 eV apart, so its charges may not be where they are named. In LDA the filled and empty levels of one structure lie only 0.05 eV apart, so its charges may not be where they are named. In r²SCAN the filled and empty levels of one structure lie only 0.01 eV apart, so its charges may not be where they are named. In PBEsol the filled and empty levels of one structure lie only 0.05 eV apart, so its charges may not be where they are named.", "r²SCAN+rVV10": 230.8, "r²SCAN": 213.8, "PBEsol": 209.8, "LDA": 230.7, "HSE06": 208.0}, {"member": "+4%", "note": "In r²SCAN+rVV10 the filled and empty levels of one structure lie only 0.05 eV apart, so its charges may not be where they are named. In LDA the filled and empty levels of one structure lie only 0.06 eV apart, so its charges may not be where they are named. In r²SCAN the filled and empty levels of one structure lie only 0.05 eV apart, so its charges may not be where they are named. In PBEsol the filled and empty levels of one structure lie only 0.07 eV apart, so its charges may not be where they are named.", "r²SCAN+rVV10": 197.6, "r²SCAN": 184.8, "PBEsol": 180.9, "LDA": 198.5, "HSE06": 181.2}], "agreement": {"margin": 2.0, "all methods": {"on_each_member's_sign": {"agree": 5, "disagree": 0}, "on_each_pair's_order": {"agree": 10, "disagree": 0}}, "r²SCAN against r²SCAN+rVV10": {"on_each_member's_sign": {"agree": 5, "disagree": 0}, "on_each_pair's_order": {"agree": 10, "disagree": 0}, "mean_difference": -20.9, "mean_absolute_difference_as_percent_of_the_mean_size": 7.9, "mean_absolute_difference_in_changes_between_members_as_percent_of_their_mean_size": 12.1}, "PBEsol against r²SCAN+rVV10": {"on_each_member's_sign": {"agree": 5, "disagree": 0}, "on_each_pair's_order": {"agree": 10, "disagree": 0}, "mean_difference": -24.1, "mean_absolute_difference_as_percent_of_the_mean_size": 9.1, "mean_absolute_difference_in_changes_between_members_as_percent_of_their_mean_size": 11.4}, "LDA against r²SCAN+rVV10": {"on_each_member's_sign": {"agree": 5, "disagree": 0}, "on_each_pair's_order": {"agree": 10, "disagree": 0}, "mean_difference": -0.46, "mean_absolute_difference_as_percent_of_the_mean_size": 0.3, "mean_absolute_difference_in_changes_between_members_as_percent_of_their_mean_size": 2.4}, "HSE06 against r²SCAN+rVV10": {"on_each_member's_sign": {"agree": 5, "disagree": 0}, "on_each_pair's_order": {"agree": 10, "disagree": 0}, "mean_difference": -27.8, "mean_absolute_difference_as_percent_of_the_mean_size": 10.5, "mean_absolute_difference_in_changes_between_members_as_percent_of_their_mean_size": 16.4}}}, {"quantity": "the barrier to one step of the whole wall, in mJ/m²", "methods_and_checks": ["Plane-wave PAW DFT at 0 K in the DFT code. r²SCAN+rVV10, r²SCAN and PBEsol each have their own structures, and the LDA and HSE06 are single points on the first's, scaled to their own lattices. These barriers are for a periodic cell, and none has been checked against a measurement. In AlN eight defects' effects on one changed by 100% of their mean size, on average, in a cell of twice the area."], "members": [{"member": "−4%", "note": "In r²SCAN+rVV10 the filled and empty levels of one structure lie only 0.00 eV apart, so its charges may not be where they are named. In LDA the filled and empty levels of one structure lie only 0.00 eV apart, so its charges may not be where they are named. In r²SCAN the filled and empty levels of one structure lie only 0.00 eV apart, so its charges may not be where they are named. In PBEsol the filled and empty levels of one structure lie only 0.00 eV apart, so its charges may not be where they are named.", "r²SCAN+rVV10": 323.6, "r²SCAN": 316.8, "PBEsol": 314.3, "LDA": 336.7, "HSE06": 323.9}, {"member": "−2%", "note": "In r²SCAN+rVV10 the filled and empty levels of one structure lie only 0.02 eV apart, so its charges may not be where they are named. In LDA the filled and empty levels of one structure lie only 0.00 eV apart, so its charges may not be where they are named. In r²SCAN the filled and empty levels of one structure lie only 0.04 eV apart, so its charges may not be where they are named. In PBEsol the filled and empty levels of one structure lie only 0.00 eV apart, so its charges may not be where they are named.", "r²SCAN+rVV10": 258.7, "r²SCAN": 254.6, "PBEsol": 252.6, "LDA": 270.1, "HSE06": 261.1}, {"member": "0%", "note": "In r²SCAN+rVV10 the filled and empty levels of one structure lie only 0.07 eV apart, so its charges may not be where they are named. In LDA the filled and empty levels of one structure lie only 0.00 eV apart, so its charges may not be where they are named. In r²SCAN the filled and empty levels of one structure lie only 0.08 eV apart, so its charges may not be where they are named. In PBEsol the filled and empty levels of one structure lie only 0.00 eV apart, so its charges may not be where they are named.", "r²SCAN+rVV10": 204.9, "r²SCAN": 203.7, "PBEsol": 201.7, "LDA": 214.9, "HSE06": 210.0}, {"member": "+2%", "note": "In r²SCAN+rVV10 the filled and empty levels of one structure lie only 0.01 eV apart, so its charges may not be where they are named. In LDA the filled and empty levels of one structure lie only 0.05 eV apart, so its charges may not be where they are named. In r²SCAN the filled and empty levels of one structure lie only 0.01 eV apart, so its charges may not be where they are named. In PBEsol the filled and empty levels of one structure lie only 0.05 eV apart, so its charges may not be where they are named.", "r²SCAN+rVV10": 160.0, "r²SCAN": 161.3, "PBEsol": 158.6, "LDA": 168.2, "HSE06": 167.4}, {"member": "+4%", "note": "In r²SCAN+rVV10 the filled and empty levels of one structure lie only 0.05 eV apart, so its charges may not be where they are named. In LDA the filled and empty levels of one structure lie only 0.06 eV apart, so its charges may not be where they are named. In r²SCAN the filled and empty levels of one structure lie only 0.05 eV apart, so its charges may not be where they are named. In PBEsol the filled and empty levels of one structure lie only 0.07 eV apart, so its charges may not be where they are named.", "r²SCAN+rVV10": 120.0, "r²SCAN": 124.1, "PBEsol": 122.1, "LDA": 128.4, "HSE06": 131.6}], "agreement": {"margin": 2.0, "all methods": {"on_each_member's_sign": {"agree": 5, "disagree": 0}, "on_each_pair's_order": {"agree": 10, "disagree": 0}}, "r²SCAN against r²SCAN+rVV10": {"on_each_member's_sign": {"agree": 5, "disagree": 0}, "on_each_pair's_order": {"agree": 10, "disagree": 0}, "mean_difference": -1.34, "mean_absolute_difference_as_percent_of_the_mean_size": 1.6, "mean_absolute_difference_in_changes_between_members_as_percent_of_their_mean_size": 5.4}, "PBEsol against r²SCAN+rVV10": {"on_each_member's_sign": {"agree": 5, "disagree": 0}, "on_each_pair's_order": {"agree": 10, "disagree": 0}, "mean_difference": -3.58, "mean_absolute_difference_as_percent_of_the_mean_size": 2.1, "mean_absolute_difference_in_changes_between_members_as_percent_of_their_mean_size": 5.4}, "LDA against r²SCAN+rVV10": {"on_each_member's_sign": {"agree": 5, "disagree": 0}, "on_each_pair's_order": {"agree": 10, "disagree": 0}, "mean_difference": 10.2, "mean_absolute_difference_as_percent_of_the_mean_size": 4.8, "mean_absolute_difference_in_changes_between_members_as_percent_of_their_mean_size": 2.5}, "HSE06 against r²SCAN+rVV10": {"on_each_member's_sign": {"agree": 5, "disagree": 0}, "on_each_pair's_order": {"agree": 10, "disagree": 0}, "mean_difference": 5.36, "mean_absolute_difference_as_percent_of_the_mean_size": 2.5, "mean_absolute_difference_in_changes_between_members_as_percent_of_their_mean_size": 5.5}}}]}